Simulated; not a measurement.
{"title": "Ordered monolayers of R–CH=CH₂ (R = 1H,1H,2H,2H-perfluorodecyl) on diamond(111), with one H on each top C atom", "method": "Plane-wave PAW DFT in VASP 6.6.1, at 0 K with no vibrations. rev-vdW-DF2 relaxed the structures, and r²SCAN+rVV10, optB88-vdW and BEEF-vdW are single points on those. The three vdW-DFs use VASP's recommended PAW datasets at 500 eV, and r²SCAN+rVV10 harder ones at 600 eV. The single points have real-space projectors, a dipole correction and on a metal a finer mesh of k-points than the relaxations. Smearing is Gaussian, of 0.15 eV on a metal and otherwise 0.03, and energies are extrapolated to none. At each density, rigid molecules with extended chains were packed from random starts, the learned potential PET-MAD-S with D3 relaxed and varied the best of those, and DFT relaxed the lowest few. The free molecule is the lowest of up to four conformers, with its chain extended.", "known_errors": "This kind of calculation missed our marks against measured monolayers, each of which was compared at its measured density, or else at the one with the lowest energy per molecule. For 33 layers the change of work function was off by 0.5 to 0.6 eV (69 to 87%, by the functional), mostly too negative, which is about as poor as guessing one value. Only 8 of those were measured from a clean face, and there rev-vdW-DF2 was off by 0.4 eV (56%). The tilts of 22 were off by 23° (109%), mostly too large. The thicknesses of 13 were off by 18%, and the densities of 18 by 19%, both mostly too small. The energies are unchecked. A second, harder search of 55 random layers found a packing over 0.1 eV lower for 3 of them, by up to 0.3 eV (16%). It moved their changes of work function, which depend strongly on the packing, by about 0.14 eV (12%) on average, and by up to 1.6 eV. Finer k-points moved 16 layers' energies by at most 0.02 eV (0.3% on average). The layer is a perfect crystal with at most three molecules in its cell, on a flat face. So small a cell can space the heads unevenly, which overstates a layer's crowding. A real layer has disordered chains, domains and pinholes, and may rebuild the face, as thiolates do on Cu, Ag and Au by binding adatoms. The search started from the stated form of the head, with acidic protons free to move, so another form may be lower. No barrier to forming the layer, or to its falling apart, was calculated. The energies leave out the entropy that a gas loses on binding, and any solvent, so they don't by themselves say which density forms. ", "face": {"name": "diamond(111), with one H on each top C atom", "made": "The slab was cut from the bulk crystal, with 3 bilayers and an H-capped back. The lowest bilayer and its H are held. It keeps the lattice constants of r²SCAN+rVV10, and was relaxed again in each layer's own cell."}, "molecule": {"formula": "C₁₂H₇F₁₇", "smiles": "C=CCCC(F)(F)C(F)(F)C(F)(F)C(F)(F)C(F)(F)C(F)(F)C(F)(F)C(F)(F)F", "R": "1H,1H,2H,2H-perfluorodecyl"}, "equation": "C–H* + R–CH=CH₂ → C–CH₂CH₂R*", "notation": "* marks what is on the face, and a negative energy is downhill from the clean face and the gas. A tilt is from the face's normal, and the thickness runs from the clean face's highest atom to each molecule's highest, both other than H, and is averaged over the cell's molecules. The change of work function is that of the vacuum level over the face, against that under the slab. It leaves out band bending.", "layers": [{"molecules_per_nm²": 3.65, "area_per_molecule_Å²": 27.4, "molecules_in_the_cell": 2, "k_points": "2×4", "energy_of_the_equation_per_molecule_eV": {"rev-vdW-DF2": -0.9, "r²SCAN+rVV10": -1.18, "optB88-vdW": -1.41, "BEEF-vdW": -0.71}, "energy_per_area_in_rev-vdW-DF2_eV_per_nm²": -3.3, "change_of_work_function_eV": {"rev-vdW-DF2": 1.19, "r²SCAN+rVV10": 1.25, "optB88-vdW": 1.21, "BEEF-vdW": 1.21}, "tilt_of_each_tail_degrees": [32, 31], "thickness_Å": 15.0, "gauche_bonds_within_the_cell's_tails": 0, "each_molecule's_bonds_to_the_face_Å": ["C–C 1.59", "C–C 1.59"], "packings_relaxed_with_the_potential": 80, "DFT's_other_packings_above_it_eV_per_molecule": [0.02, 0.04]}, {"molecules_per_nm²": 3.04, "area_per_molecule_Å²": 32.9, "molecules_in_the_cell": 1, "k_points": "3×4", "energy_of_the_equation_per_molecule_eV": {"rev-vdW-DF2": -1.01, "r²SCAN+rVV10": -1.3, "optB88-vdW": -1.54, "BEEF-vdW": -0.73}, "energy_per_area_in_rev-vdW-DF2_eV_per_nm²": -3.1, "change_of_work_function_eV": {"rev-vdW-DF2": 0.52, "r²SCAN+rVV10": 0.58, "optB88-vdW": 0.55, "BEEF-vdW": 0.54}, "tilt_of_each_tail_degrees": [45], "thickness_Å": 12.6, "gauche_bonds_within_the_cell's_tails": 0, "each_molecule's_bonds_to_the_face_Å": ["C–C 1.60"], "packings_relaxed_with_the_potential": 80, "DFT's_other_packings_above_it_eV_per_molecule": [0.01, 0.04]}, {"molecules_per_nm²": 2.61, "area_per_molecule_Å²": 38.4, "molecules_in_the_cell": 1, "k_points": "3×3", "energy_of_the_equation_per_molecule_eV": {"rev-vdW-DF2": -0.9, "r²SCAN+rVV10": -1.08, "optB88-vdW": -1.27, "BEEF-vdW": -0.68}, "energy_per_area_in_rev-vdW-DF2_eV_per_nm²": -2.3, "change_of_work_function_eV": {"rev-vdW-DF2": 0.28, "r²SCAN+rVV10": 0.33, "optB88-vdW": 0.3, "BEEF-vdW": 0.3}, "tilt_of_each_tail_degrees": [46], "thickness_Å": 13.3, "gauche_bonds_within_the_cell's_tails": 0, "each_molecule's_bonds_to_the_face_Å": ["C–C 1.58"], "packings_relaxed_with_the_potential": 63, "DFT's_other_packings_above_it_eV_per_molecule": [0.04, 0.08]}], "between_the_densities": {"molecules_per_nm²_with_the_lowest_energy_per_molecule": {"rev-vdW-DF2": 3.04, "r²SCAN+rVV10": 3.04, "optB88-vdW": 3.04, "BEEF-vdW": 3.04}, "one_density_is_within_0.05_eV_of_the_lowest_in_every_method": true, "energy_of_each_added_molecule_eV": {"from 2.61 to 3.04 per nm²": {"rev-vdW-DF2": -1.7, "r²SCAN+rVV10": -2.6, "optB88-vdW": -3.2, "BEEF-vdW": -1.0}, "from 3.04 to 3.65 per nm²": {"rev-vdW-DF2": -0.3, "r²SCAN+rVV10": -0.6, "optB88-vdW": -0.8, "BEEF-vdW": -0.6}}, "note": "An added molecule's energy is a small difference between two layers, which magnifies their errors several times."}, "structure_of_one_layer": {"molecules_per_nm²": 2.61, "cell_Å": [[-5.031, -4.357, 0.0], [1.258, -6.535, 0.0], [0.0, 0.0, 42.0]], "atoms_Å": ["C -1.26 -7.99 2.10 held", "H -1.26 -7.99 1.00 held", "C -2.52 -8.71 2.61 held", "C -1.26 -2.18 4.15", "C -2.52 -2.91 4.67", "C 0.00 -2.90 6.20", "C -1.25 -3.62 6.70", "H -1.22 -3.55 7.81", "C -2.52 -5.81 2.10 held", "H -2.52 -5.81 1.00 held", "C -3.77 -6.54 2.61 held", "C -1.26 -6.53 4.16", "C -2.52 -7.26 4.69", "C -0.00 -7.26 6.21", "C -1.25 -8.00 6.70", "H -1.20 -8.06 7.79", "C 0.00 -5.81 2.10 held", "H 0.00 -5.81 1.00 held", "C -1.26 -6.54 2.61 held", "C 0.00 -0.00 4.16", "C -0.00 -7.26 4.67", "C -3.77 -5.08 6.25", "C -0.01 -1.45 6.70", "H -0.08 -1.48 7.81", "C -1.26 -3.63 2.10 held", "H -1.26 -3.63 1.00 held", "C -2.52 -4.36 2.61 held", "C -0.00 -4.36 4.16", "C -1.26 -5.09 4.69", "C -3.77 -9.44 6.21", "C 0.01 -5.81 6.71", "H 0.05 -5.81 7.82", "C -3.77 -7.99 2.10 held", "H -3.77 -7.99 1.00 held", "C 0.00 -4.36 2.61 held", "C -2.52 -8.71 4.16", "C -3.77 -9.44 4.67", "C -2.51 -2.91 6.21", "C -3.78 -3.62 6.71", "H -3.79 -3.57 7.82", "C 0.00 -1.45 2.10 held", "H 0.00 -1.45 1.00 held", "C -1.26 -2.18 2.61 held", "C -3.77 -6.53 4.16", "C 0.00 -2.90 4.66", "C -2.52 -7.26 6.26", "C -3.78 -7.99 6.71", "H -3.83 -8.02 7.82", "C -3.77 -3.63 2.10 held", "H -3.77 -3.63 1.00 held", "C 0.00 0.00 2.61 held", "C -2.52 -4.36 4.16", "C -3.77 -5.09 4.69", "C -1.26 -5.08 6.25", "C -2.51 -5.81 6.81", "C -2.56 -5.72 8.39", "C -2.02 -6.74 9.40", "C -2.30 -6.25 10.83", "C -1.81 -7.21 11.92", "C -2.69 -8.43 12.12", "F -2.59 -9.33 11.07", "F -4.03 -8.08 12.20", "C -2.34 -9.20 13.43", "F -1.08 -9.74 13.28", "F -2.31 -8.29 14.45", "C -3.30 -10.34 13.89", "F -3.55 -11.18 12.84", "F -4.48 -9.78 14.28", "C -2.71 -11.20 15.08", "F -1.91 -10.43 15.87", "F -1.96 -12.21 14.55", "C -3.82 -11.82 15.98", "F -4.34 -10.83 16.76", "F -4.80 -12.32 15.17", "C -3.34 -12.99 16.92", "F -3.30 -14.14 16.19", "F -2.08 -12.72 17.37", "C -4.28 -13.20 18.16", "F -3.98 -12.25 19.09", "F -5.58 -13.06 17.77", "C -4.14 -14.60 18.83", "F -2.84 -14.92 19.01", "F -4.73 -15.55 18.08", "F -4.75 -14.57 20.04", "H -3.62 -5.59 8.68", "H -2.10 -4.76 8.68", "H -2.48 -7.73 9.27", "H -0.92 -6.88 9.31", "H -3.37 -6.05 10.96", "H -1.78 -5.29 10.99", "H -0.79 -7.58 11.69", "H -1.75 -6.68 12.88"]}, "run_times": ["rev-vdW-DF2 relaxation of a molecule in VASP, with the learned potential PET-MAD-S choosing the steps, 2 runs (36 atoms): 497 to 506 s each on 32 vCPUs (AMD EPYC).", "single points of a molecule in VASP, in rev-vdW-DF2, optB88-vdW, BEEF-vdW (36 atoms): 1,509 s on 32 vCPUs (AMD EPYC).", "single points of a molecule in VASP, in r²SCAN+rVV10 (36 atoms): 500 s on 32 vCPUs (AMD EPYC).", "search over packings with the learned potential PET-MAD-S and D3 (152 atoms): 1,148 s on 32 vCPUs (AMD EPYC).", "rev-vdW-DF2 relaxation in VASP, with the learned potential PET-MAD-S choosing the steps, 13 runs (56 to 152 atoms): 171 to 1,639 s each on 32 vCPUs (AMD EPYC, Intel Xeon).", "single points in VASP, in rev-vdW-DF2, optB88-vdW, BEEF-vdW, 5 runs (56 to 152 atoms): 258 to 1,564 s each on 32 vCPUs (AMD EPYC, Intel Xeon).", "single points in VASP, in r²SCAN+rVV10, 6 runs (48 to 152 atoms): 316 to 1,501 s each on 32 vCPUs (AMD EPYC, Intel Xeon).", "single points in VASP, in rev-vdW-DF2, with spin, 3 runs (84 to 152 atoms): 557 to 1,236 s each on 32 vCPUs (AMD EPYC).", "search over packings with the learned potential PET-MAD-S and D3, 2 runs (84 to 92 atoms): 387 to 556 s each on 16 vCPUs (AMD EPYC).", "rev-vdW-DF2 relaxation in VASP, with the learned potential PET-MAD-S choosing the steps, 2 runs (48 atoms): 433 to 504 s each on 16 vCPUs (AMD EPYC).", "single points in VASP, in rev-vdW-DF2, optB88-vdW, BEEF-vdW (48 atoms): 4,579 s on 16 vCPUs (AMD EPYC)."]}